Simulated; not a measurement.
{"formula": "MgAl4S7", "space_group": "Pmn2_1", "property": "Raman spectrum", "method": {"name": "harmonic modes at Γ, from force constants, Born charges and Raman tensors by perturbation theory in r²SCAN, with Placzek's formula for a powder's areas at 532 nm and 300 K, off resonance", "program": "The DFT code, with our own scripts for the modes, their symmetries and their areas", "known_error": "In our tests on 40 insulators, half of 110 measured Raman lines were met within 1.4%, and nine in ten within 7%; the line of largest area was the one that is measured strongest in 8 of 10 crystals (whose spectra we took from memory), and no efficiency was set against a measured one."}, "notes": ["Strongest means of largest area. Widths aren't calculated, and a narrow line may stand taller.", "Only a few kinds of bond are examined in naming a mode's motion, so it may also stretch others.", "Polar modes are given at their transverse frequencies, with only the Raman area that is scattered within about 15 cm⁻¹ of those. Their longitudinal and oblique waves scatter at other frequencies, and are left out of the lines, the total and the shares.", "Stability away from Γ wasn't calculated.", "The remaining notes are on the crystal's structure and ground state.", "The gap in r²SCAN is typically 20 to 30% too narrow, by our tests."], "caution": "Some of these results are doubtful; see the notes after them.", "values": {"lines_allowed_by_symmetry": 69, "strongest_line_cm-1": 235, "strongest_line_percent_of_area": 26, "strongest_line_efficiency_1e-9_per_cm_per_sr": 220, "total_efficiency_1e-9_per_cm_per_sr": 860, "lines": [{"frequency_cm-1": 55, "symmetry": "A2", "area_percent_of_strongest": "<1", "kinetic_energy_and_motion": "S 64%, Al 36%"}, {"frequency_cm-1": 59, "symmetry": "B1", "area_percent_of_strongest": 2, "kinetic_energy_and_motion": "S 70%, Al 30%"}, {"frequency_cm-1": 84, "symmetry": "A1", "area_percent_of_strongest": 9, "kinetic_energy_and_motion": "S 46%, Mg 33%, Al 21%"}, {"frequency_cm-1": 86, "symmetry": "B2", "area_percent_of_strongest": 1, "kinetic_energy_and_motion": "Mg 51%, S 43%"}, {"frequency_cm-1": 93, "symmetry": "A2", "area_percent_of_strongest": "<1", "kinetic_energy_and_motion": "S 84%, Al 16%"}, {"frequency_cm-1": 99, "symmetry": "A2", "area_percent_of_strongest": 4, "kinetic_energy_and_motion": "S 69%, Al 17%"}, {"frequency_cm-1": 100, "symmetry": "B2", "area_percent_of_strongest": 1, "kinetic_energy_and_motion": "S 58%, Al 28%"}, {"frequency_cm-1": 100, "symmetry": "A1", "area_percent_of_strongest": 10, "kinetic_energy_and_motion": "S 44%, Mg 39%, Al 17%"}, {"frequency_cm-1": 113, "symmetry": "B1", "area_percent_of_strongest": 3, "kinetic_energy_and_motion": "S 67%, Al 17%, Mg 16%"}, {"frequency_cm-1": 116, "symmetry": "A1", "area_percent_of_strongest": 11, "kinetic_energy_and_motion": "S 92%"}, {"frequency_cm-1": 119, "symmetry": "B2", "area_percent_of_strongest": "<1", "kinetic_energy_and_motion": "S 75%, Al 22%"}, {"frequency_cm-1": 125, "symmetry": "A2", "area_percent_of_strongest": 2, "kinetic_energy_and_motion": "S 76%, Al 24%"}, {"frequency_cm-1": 134, "symmetry": "B1", "area_percent_of_strongest": 8, "kinetic_energy_and_motion": "S 78%, Al 20%"}, {"frequency_cm-1": 144, "symmetry": "B2", "area_percent_of_strongest": "<1", "kinetic_energy_and_motion": "S 78%, Al 17%"}, {"frequency_cm-1": 147, "symmetry": "B1", "area_percent_of_strongest": 1, "kinetic_energy_and_motion": "S 64%, Al 19%, Mg 17%"}, {"frequency_cm-1": 153, "symmetry": "A1", "area_percent_of_strongest": 12, "kinetic_energy_and_motion": "S 74%, Al 21%"}, {"frequency_cm-1": 155, "symmetry": "B2", "area_percent_of_strongest": "<1", "kinetic_energy_and_motion": "S 56%, Al 24%, Mg 20%"}, {"frequency_cm-1": 159, "symmetry": "A2", "area_percent_of_strongest": "<1", "kinetic_energy_and_motion": "S 55%, Al 43%"}, {"frequency_cm-1": 166, "symmetry": "A1", "area_percent_of_strongest": 32, "kinetic_energy_and_motion": "S 62%, Al 27%"}, {"frequency_cm-1": 167, "symmetry": "B1", "area_percent_of_strongest": 4, "kinetic_energy_and_motion": "S 55%, Mg 26%, Al 19%"}, {"frequency_cm-1": 169, "symmetry": "B2", "area_percent_of_strongest": 2, "kinetic_energy_and_motion": "S 81%"}, {"frequency_cm-1": 174, "symmetry": "A2", "area_percent_of_strongest": "<1", "kinetic_energy_and_motion": "S 59%, Al 32%"}, {"frequency_cm-1": 177, "symmetry": "A1", "area_percent_of_strongest": 5, "kinetic_energy_and_motion": "S 69%, Al 19%"}, {"frequency_cm-1": 191, "symmetry": "A2", "area_percent_of_strongest": "<1", "kinetic_energy_and_motion": "S 58%, Al 40%"}, {"frequency_cm-1": 191, "symmetry": "A1", "area_percent_of_strongest": 2, "kinetic_energy_and_motion": "S 63%, Al 26%"}, {"frequency_cm-1": 200, "symmetry": "B2", "area_percent_of_strongest": 1, "kinetic_energy_and_motion": "S 73%, Al 19%"}, {"frequency_cm-1": 201, "symmetry": "A2", "area_percent_of_strongest": "<1", "kinetic_energy_and_motion": "Mg 55%, S 33%"}, {"frequency_cm-1": 203, "symmetry": "B1", "area_percent_of_strongest": 1, "kinetic_energy_and_motion": "S 45%, Al 30%, Mg 25%"}, {"frequency_cm-1": 205, "symmetry": "A1", "area_percent_of_strongest": 3, "kinetic_energy_and_motion": "S 51%, Al 37%"}, {"frequency_cm-1": 211, "symmetry": "B1", "area_percent_of_strongest": 4, "kinetic_energy_and_motion": "S 62%, Al 38%"}, {"frequency_cm-1": 228, "symmetry": "A2", "area_percent_of_strongest": 5, "kinetic_energy_and_motion": "S 73%, Al 27%"}, {"frequency_cm-1": 229, "symmetry": "B2", "area_percent_of_strongest": "<1", "kinetic_energy_and_motion": "S 52%, Al 44%"}, {"frequency_cm-1": 235, "symmetry": "B1", "area_percent_of_strongest": "<1", "kinetic_energy_and_motion": "S 69%, Al 25%"}, {"frequency_cm-1": 235, "symmetry": "A1", "area_percent_of_strongest": 100, "kinetic_energy_and_motion": "S 69%, Al 23%"}, {"frequency_cm-1": 258, "symmetry": "B2", "area_percent_of_strongest": 4, "kinetic_energy_and_motion": "S 68%, Mg 19%"}, {"frequency_cm-1": 259, "symmetry": "A2", "area_percent_of_strongest": "<1", "kinetic_energy_and_motion": "S 63%, Al 23%"}, {"frequency_cm-1": 264, "symmetry": "A1", "area_percent_of_strongest": 67, "kinetic_energy_and_motion": "S 68%, Al 25%"}, {"frequency_cm-1": 308, "symmetry": "B1", "area_percent_of_strongest": "<1", "kinetic_energy_and_motion": "S 81%, Al 19%"}, {"frequency_cm-1": 313, "symmetry": "B2", "area_percent_of_strongest": "<1", "kinetic_energy_and_motion": "S 80%, Al 18%"}, {"frequency_cm-1": 333, "symmetry": "B2", "area_percent_of_strongest": 2, "kinetic_energy_and_motion": "S 50%, Mg 46%"}, {"frequency_cm-1": 335, "symmetry": "A1", "area_percent_of_strongest": 10, "kinetic_energy_and_motion": "Mg 50%, S 46%"}, {"frequency_cm-1": 343, "symmetry": "B1", "area_percent_of_strongest": 3, "kinetic_energy_and_motion": "S 86%"}, {"frequency_cm-1": 350, "symmetry": "B2", "area_percent_of_strongest": 2, "kinetic_energy_and_motion": "S 88%"}, {"frequency_cm-1": 361, "symmetry": "A1", "area_percent_of_strongest": 19, "kinetic_energy_and_motion": "S 83%, Al 16%; stretches Al–S"}, {"frequency_cm-1": 366, "symmetry": "A2", "area_percent_of_strongest": 2, "kinetic_energy_and_motion": "S 75%, Al 25%; stretches Al–S"}, {"frequency_cm-1": 382, "symmetry": "B1", "area_percent_of_strongest": "<1", "kinetic_energy_and_motion": "Al 52%, S 47%; stretches Al–S"}, {"frequency_cm-1": 396, "symmetry": "A2", "area_percent_of_strongest": "<1", "kinetic_energy_and_motion": "S 51%, Al 49%; stretches Al–S"}, {"frequency_cm-1": 397, "symmetry": "A1", "area_percent_of_strongest": 4, "kinetic_energy_and_motion": "S 52%, Al 48%; stretches Al–S"}, {"frequency_cm-1": 398, "symmetry": "B2", "area_percent_of_strongest": 2, "kinetic_energy_and_motion": "Al 51%, S 47%; stretches Al–S"}, {"frequency_cm-1": 403, "symmetry": "A2", "area_percent_of_strongest": "<1", "kinetic_energy_and_motion": "S 70%, Al 30%; stretches Al–S"}, {"frequency_cm-1": 412, "symmetry": "A1", "area_percent_of_strongest": 12, "kinetic_energy_and_motion": "S 65%, Al 35%; stretches Al–S"}, {"frequency_cm-1": 419, "symmetry": "A2", "area_percent_of_strongest": "<1", "kinetic_energy_and_motion": "S 50%, Al 50%; stretches Al–S"}, {"frequency_cm-1": 424, "symmetry": "A1", "area_percent_of_strongest": 4, "kinetic_energy_and_motion": "Al 59%, S 41%; stretches Al–S"}, {"frequency_cm-1": 425, "symmetry": "B2", "area_percent_of_strongest": "<1", "kinetic_energy_and_motion": "Al 67%, S 33%; stretches Al–S"}, {"frequency_cm-1": 428, "symmetry": "B1", "area_percent_of_strongest": "<1", "kinetic_energy_and_motion": "Al 70%, S 30%; stretches Al–S"}, {"frequency_cm-1": 439, "symmetry": "B1", "area_percent_of_strongest": "<1", "kinetic_energy_and_motion": "S 55%, Al 45%; stretches Al–S"}, {"frequency_cm-1": 446, "symmetry": "B2", "area_percent_of_strongest": "<1", "kinetic_energy_and_motion": "Al 52%, S 47%; stretches Al–S"}, {"frequency_cm-1": 453, "symmetry": "B1", "area_percent_of_strongest": 1, "kinetic_energy_and_motion": "Al 50%, S 50%; stretches Al–S"}, {"frequency_cm-1": 466, "symmetry": "B2", "area_percent_of_strongest": "<1", "kinetic_energy_and_motion": "Al 61%, S 36%; stretches Al–S"}, {"frequency_cm-1": 467, "symmetry": "A2", "area_percent_of_strongest": "<1", "kinetic_energy_and_motion": "Al 72%, S 28%; stretches Al–S"}, {"frequency_cm-1": 472, "symmetry": "A1", "area_percent_of_strongest": 13, "kinetic_energy_and_motion": "Al 61%, S 36%; stretches Al–S"}, {"frequency_cm-1": 473, "symmetry": "A2", "area_percent_of_strongest": "<1", "kinetic_energy_and_motion": "Al 54%, S 46%; stretches Al–S"}, {"frequency_cm-1": 476, "symmetry": "A1", "area_percent_of_strongest": 4, "kinetic_energy_and_motion": "Al 55%, S 45%; stretches Al–S"}, {"frequency_cm-1": 479, "symmetry": "B1", "area_percent_of_strongest": 1, "kinetic_energy_and_motion": "Al 61%, S 39%; stretches Al–S"}, {"frequency_cm-1": 483, "symmetry": "A1", "area_percent_of_strongest": 3, "kinetic_energy_and_motion": "Al 68%, S 31%; stretches Al–S"}, {"frequency_cm-1": 488, "symmetry": "B2", "area_percent_of_strongest": "<1", "kinetic_energy_and_motion": "Al 63%, S 35%; stretches Al–S"}, {"frequency_cm-1": 490, "symmetry": "B1", "area_percent_of_strongest": "<1", "kinetic_energy_and_motion": "Al 61%, S 38%; stretches Al–S"}, {"frequency_cm-1": 491, "symmetry": "A2", "area_percent_of_strongest": 2, "kinetic_energy_and_motion": "Al 51%, S 48%; stretches Al–S"}, {"frequency_cm-1": 533, "symmetry": "B2", "area_percent_of_strongest": "<1", "kinetic_energy_and_motion": "Al 63%, S 37%; stretches Al–S"}], "optical_modes_by_where_symmetry_allows_them": {"Raman": "17A2", "Raman and infrared": "18A1 + 16B1 + 18B2"}, "mean_electronic_permittivity": 4.09}, "structure": {"cell": {"a": 15.02, "b": 6.208, "c": 6.127}, "sites": [["Mg", "2a", 0, 0.0545, 0], ["Al", "4b", 0.1195, 0.6416, 0.1253], ["Al", "4b", 0.2465, 0.8507, 0.637], ["S", "2a", 0, 0.7845, 0.2869], ["S", "4b", 0.1146, 0.7602, 0.7809], ["S", "4b", 0.1187, 0.2899, 0.2061], ["S", "4b", 0.2436, 0.8026, 0.2633]], "relaxed_in": "r²SCAN", "starting_structure": "a guess, made by putting other elements into another crystal's structure, and relaxing or resizing it with learned potentials"}, "ground_state": {"method": "r²SCAN", "program": "dft", "energy_above_hull_meV_per_atom": 83, "magnetic_order": "none"}, "notes_on_the_results": {"notes": ["The line at 264 cm⁻¹ is 67% as strong as the strongest, so the calculation's error could make them change places.", "In the vibration at 235 cm⁻¹, with the largest move of an atom taken as 0.1 Å, the first-order changes of length include +0.01 to +0.04 Å for Al–S (2.23 to 2.31 Å long, and changing most at 2.31) and −0.02 to +0.05 Å for Mg–S (2.43 to 2.85 Å long, and changing most at 2.63).", "For the three strongest lines, the sites with at least 15% of the kinetic energy are: S2 (25%), S1 (22%), S4 (16%) and Al1 (16%) in the A1 line at 235 cm⁻¹; S3 (41%), Al2 (22%) and S2 (19%) in the A1 line at 264 cm⁻¹; S4 (35%) and Al2 (16%) in the A1 line at 166 cm⁻¹. An element's sites are numbered in the structure's order."]}, "run_times": {"this_property": ["r²SCAN DFPT Γ-point phonons, permittivity and Born charges with their ground state (24 atoms, 18 k-points, further k-points of its own for the field's response): 2.0 min on 16 vCPUs (Intel Xeon).", "r²SCAN DFPT Raman tensors and χ⁽²⁾ with their ground state (24 atoms, 9 k-points, 32-point k-mesh for the density and further k-points of its own for the field's response): 3.5 min on 16 vCPUs (Intel Xeon).", "Together these used 88 vCPU-minutes."]}}